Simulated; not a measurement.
{"material": "P6₃/mmc Ti₂AlC(0001) on R-3m KErTe₂(10-14)", "family": "metals on semiconductors and insulators", "design": {"substrate": "KErTe2", "film": "Ti2AlC", "fit": 1}, "method": "One abrupt interface between two stoichiometric slabs in vacuum, at 0 K, with the film strained to the substrate. Indices are on the axes of each space group's standard setting. Each crystal was relaxed beforehand in r²SCAN+rVV10 in VASP. The learned potential PET-MAD ranked its faces and endings, and with D3 chose the arrangement, and but for magnetic metals and some other magnets set the film's thinning and inner displacements and each slab's far face, which DFT holds as they are. r²SCAN+rVV10 in our DFT code (PAW, 480 eV, dipole correction) relaxed up to 6 Å on each side of the interface, and the same atoms of each slab alone, for up to three pairs of endings. The values are those of the pair with the highest work of separation less the cost of its two cuts, which is the potential's less what the bare slabs gain in DFT. Band edges are those of the unstrained bulk crystals in HSE06, plus any spin–orbit shift from r²SCAN in VASP, lined up by the atoms' potentials in each slab's middle, and followed to the interface along any field there.", "check_against_measurements": {"summary": "The barriers were compared with published measurements on 249 pairs, whatever face was measured and with a pair's two barriers related by its measured gap, and were 0.45 eV off for electrons and 0.53 for holes (root mean square), with the largest misses on wide gaps. Their differences between two substrates under one metal beat predicting none, though for electrons only narrowly without the gaps of over 5 eV, but those between two metals on one substrate didn't: they were 0.44 eV off against 0.38, though 70% of those measured at 0.2 eV or more had the right sign. The works were compared with those of 62 pairs, mostly from liquid drops on ceramics or glass and then raised by 28% (the median by which the solid metals' calculated surface energies exceed their liquids' measured surface tensions), and were 0.76 J/m² too high on average, most of all on nitrides, SiC and diamond, and their differences were worse than predicting none (1.04 against 0.54 J/m²). The dipole is unchecked. Where two metals' barriers were calculated to differ by 0.65 eV or more, the measured difference was typically a third of that, so a ranking of metals is the calculation's, and may not hold in real contacts. The 25 electron barriers that were calculated at 0.6 eV or less, with 1.5 eV or more for holes, were 0.5 eV too low on average. About a fifth of the library was added after this comparison: most of its magnets, ordered alloys and semimetals, every crystal of over 24 atoms, and those with Pr, Nd or a noble gas. Eleven electron barriers with those metals, seven of them Cr's, were then 0.77 eV off, or 0.43 without Cr on BN, which was 2.2 eV too low. Three more were stopped unfinished.", "properties": {"electron barrier": {"bar": "missed, with an error in a change of substrate of 0.63 eV, against a bar of 0.40 and 1.31 for predicting no change", "least_change_taken_as_resolved": "0.65 eV"}, "hole barrier": {"bar": "missed, with an error in a change of substrate of 0.80 eV, against a bar of 0.40 and 1.71 for predicting no change", "least_change_taken_as_resolved": "0.8 eV"}}, "failed": {"a barrier's change between two metals on one substrate": "an error of 0.44 eV, against a bar of 0.40 and 0.38 for predicting no change", "work of separation": "an error in a change of 1.04 J/m², against a bar of 0.45 and 0.54 for predicting no change"}}, "known_limit": "Against measurements of liquid metals on crystals with a gap, this method's works of separation did worse than predicting no change. They are those of ideal, clean faces, and can be many times the measured ones, above all on diamond, SiC and nitrides. Where our DFT code holds a lanthanide's 4f shell in the core, it uses pslibrary's PAW files with an added f projector. That projector was set by agreement with VASP, so a repeat in VASP isn't wholly independent.", "warnings": ["The 4f electrons of Er are held in the core, as for a trivalent atom, by pslibrary's PAW files with an added f projector that was set by agreement with VASP.", "Nothing tests how far the two crystals would react in time, or whether this interface could be grown. Other faces, endings or oxygen contents can give very different values."], "caution": "Some of these results are doubtful; see the notes after them.", "substrate": {"formula": "KErTe2", "space_group": "R-3m", "lattice_lengths_A": [4.428, 4.428, 24.321], "face": "(10-14)", "cells_in_the_ending": 1, "outer_planes_before_relaxing": "KErTe, Te at 0.3 Å", "on_the_relaxed_bare_face": "each element's outermost atom lies at a depth of 0.0 Å for Te, 0.1 Å for K and 0.5 Å for Er", "hse06_gap_eV": 1.65, "r2scan_rvv10_gap_without_spin_orbit_coupling_eV": 1.6, "spin_orbit_coupling_included": true, "bare_ionisation_energy_eV": 4.56, "bare_electron_affinity_eV": 2.92}, "film": {"formula": "Ti2AlC", "space_group": "P6_3/mmc", "lattice_lengths_A": [3.052, 3.052, 13.682], "face": "(0001)", "cells_in_the_ending": 1, "outer_planes_before_relaxing": "Ti, C at 1.1 Å, Ti at 2.3 Å", "on_the_relaxed_bare_face": "each element's outermost atom lies at a depth of 0.0 Å for Ti, 1.1 Å for C and 4.6 Å for Al", "note": "The lattice lengths are the unstrained crystal's, and the bare levels the strained film's.", "bare_work_function_eV": 4.81}, "fit": "16 cells of Ti₂AlC(0001) on 3 of KErTe₂(10-14), with [10-10] along [3-2-1-1], in 127.3 Å² and 200 atoms; the film is strained by +0.7% and −2.0% in the plane and +0.4% along its normal", "values": {"electron_barrier_eV": 0.22, "hole_barrier_eV": 1.43, "work_of_separation_J_per_m2": 1.57, "shortest_distance_across_A": 2.75, "interface_dipole_eV": 1.68}, "standard_errors": {"electron_barrier_eV": 0.2, "hole_barrier_eV": 0.2, "interface_dipole_eV": 0.2}, "definitions": {"electron_barrier_eV": "The substrate's conduction edge less the Fermi level.", "hole_barrier_eV": "The Fermi level less the substrate's valence edge.", "work_of_separation_J_per_m2": "The energy to part the interface into two relaxed slabs, with the film still strained.", "shortest_distance_across_A": "The shortest distance between an atom of the substrate and one of the film.", "interface_dipole_eV": "How far joining raises the film's levels against the substrate's, from where a common vacuum level puts them.", "standard_errors": "Rough allowances for tied endings, a field in a slab, charge in r²SCAN's bands or a semimetal's gap on the k-mesh. They aren't statistical, and leave out the method's own error."}, "search": ["the learned potential PET-MAD, with D3's dispersion, relaxed 32 placings of 2 pairs of endings, and has a work of separation of 1.74 J/m² for this one", "KErTe₂ ends, before relaxing and in one cell of its face, in KErTe, Te at 0.3 Å", "Ti₂AlC ends, before relaxing and in one cell of its face, in Ti, C at 1.1 Å, Ti at 2.3 Å", "the potential has no spin, and was given Y in place of Er"], "other_endings": ["in the same DFT with Ti₂AlC ending in Al, Ti at 2.3 Å, which ranks 1.11 J/m² behind: electron barrier 0.47 eV, hole barrier 1.18 eV, dipole +0.86 eV and work of separation 0.46 J/m², with a bare work function of 4.25 eV for Ti₂AlC and Al–Te nearest across (its joined cell's furthest atom, of Te, moved 0.61 Å)"], "bonding": "shortest distance across 2.75 Å (Ti–Te, the film's atom first); contacts within 1.17 times their covalent radii and 0.7 Å of both atoms' shortest: Ti–Te 13.3 per nm² at 2.75–3.38 Å, Ti–Er 7.1 per nm² at 3.10–3.58 Å, Ti–K 3.9 per nm² at 3.10–3.57 Å", "structure": {"cell_A": [[4.428, 9.585, 0.0], [-8.857, 9.585, 0.0], [0.0, 0.0, 44.8]], "symbols": "Te K Er Te Te K Er Te Te K Er Te Te K Er Te Te K Er Te Te K Er Te Te K Er Te Te K Er Te Te K Er Te Te K Er Te Te K Er Te Te K Er Te Te K Er Te Te K Er Te Te K Er Te Te K Er Te Te K Er Te Te K Er Te Al Ti C Ti Al Ti C Ti Al Ti C Ti Al Ti C Ti Al Ti C Ti Al Ti C Ti Al Ti C Ti Al Ti C Ti Al Ti C Ti Al Ti C Ti Al Ti C Ti Al Ti C Ti Al Ti C Ti Al Ti C Ti Al Ti C Ti Al Ti C Ti Al Ti C Ti Al Ti C Ti Al Ti C Ti Al Ti C Ti Al Ti C Ti Al Ti C Ti Al Ti C Ti Al Ti C Ti Al Ti C Ti Al Ti C Ti Al Ti C Ti Al Ti C Ti Al Ti C Ti Al Ti C Ti Al Ti C Ti Al Ti C Ti", "substrate_atoms": 72, "positions_from_the_learned_potential_A": [[-4.43, 11.54, 7.05], [-6.64, 8.83, 7.19], [-2.22, 13.52, 7.57], [-4.43, 6.11, 7.44], [-2.22, 13.6, 10.54], [0.0, 10.93, 10.53], [-4.43, 6.19, 10.55], [-6.64, 8.3, 10.72], [-4.43, 15.7, 13.67], [-2.21, 13.03, 13.84], [-6.64, 8.24, 13.84], [-0.0, 10.36, 14.02], [-6.64, 8.17, 16.91], [-4.43, 5.49, 17.09], [-0.0, 10.29, 17.09], [-2.21, 12.4, 17.26], [-4.43, 10.23, 20.21], [-6.59, 7.52, 20.29], [-2.21, 12.37, 20.37], [-4.39, 4.87, 20.49], [-2.32, 12.31, 23.71], [-4.3, 9.58, 23.36], [-4.34, 14.58, 23.49], [-6.32, 6.89, 23.88], [0.0, 1.96, 7.05], [2.22, 8.83, 7.19], [-6.64, 13.52, 7.57], [-4.43, 15.69, 7.44], [-6.65, 13.6, 10.54], [-4.43, 10.93, 10.53], [-4.43, 15.78, 10.55], [2.21, 8.3, 10.72], [0.0, 6.12, 13.67], [-6.64, 13.03, 13.84], [2.21, 8.24, 13.84], [-4.43, 10.36, 14.02], [2.21, 8.17, 16.91], [-4.43, 15.08, 17.09], [-4.43, 10.29, 17.09], [-6.64, 12.4, 17.26], [0.03, 0.64, 20.18], [2.24, 7.57, 20.38], [-6.62, 12.38, 20.31], [-4.42, 14.51, 20.47], [-6.46, 12.4, 23.92], [-8.41, 9.74, 23.3], [-0.23, 4.46, 23.65], [2.71, 7.4, 24.1], [0.0, 11.54, 7.05], [-2.21, 8.83, 7.19], [-2.22, 3.94, 7.57], [-0.0, 6.11, 7.44], [-2.22, 4.01, 10.54], [0.0, 1.35, 10.53], [-0.0, 6.19, 10.55], [-2.22, 8.3, 10.72], [-4.43, 6.12, 13.67], [-2.21, 3.45, 13.84], [-2.21, 8.24, 13.84], [-0.0, 0.77, 14.02], [-2.21, 8.17, 16.91], [-0.0, 5.49, 17.09], [-0.0, 0.7, 17.09], [-2.21, 2.82, 17.26], [-0.01, 10.21, 20.17], [-2.21, 7.51, 20.31], [-2.21, 2.73, 20.31], [0.01, 4.89, 20.63], [1.99, 11.85, 23.93], [-0.14, 9.4, 23.26], [0.09, 14.25, 23.51], [-2.18, 6.85, 24.05], [-3.17, 15.85, 37.75], [-6.84, 7.85, 35.51], [-5.82, 6.45, 34.34], [-3.14, 15.83, 33.19], [-6.83, 7.84, 30.94], [-3.14, 15.82, 28.66], [-5.83, 6.44, 27.47], [-6.84, 7.9, 26.41], [-5.38, 11.06, 37.75], [-4.62, 12.64, 35.51], [-3.61, 11.24, 34.34], [-5.36, 11.04, 33.19], [-4.61, 12.63, 30.94], [-5.34, 11.06, 28.68], [-3.59, 11.26, 27.5], [-4.63, 12.67, 26.32], [-7.87, 9.26, 37.75], [-7.11, 10.84, 35.51], [-6.1, 9.44, 34.34], [-7.85, 9.24, 33.19], [-7.1, 10.83, 30.94], [-7.85, 9.24, 28.69], [-6.09, 9.46, 27.57], [-7.1, 10.85, 26.38], [2.92, 7.46, 37.75], [3.68, 9.05, 35.51], [-4.16, 17.23, 34.34], [2.95, 7.44, 33.19], [3.69, 9.03, 30.94], [2.94, 7.44, 28.69], [-4.17, 17.23, 27.52], [3.67, 9.03, 26.41], [-5.66, 14.05, 37.75], [-4.9, 15.64, 35.51], [-3.88, 14.24, 34.34], [-5.63, 14.03, 33.19], [-4.89, 15.62, 30.94], [-5.62, 14.03, 28.67], [-3.87, 14.23, 27.5], [-4.92, 15.63, 26.42], [0.71, 2.67, 37.75], [1.47, 4.25, 35.51], [-6.37, 12.44, 34.34], [0.73, 2.65, 33.19], [1.48, 4.24, 30.94], [0.75, 2.64, 28.69], [-6.36, 12.44, 27.52], [1.44, 4.24, 26.39], [2.65, 10.46, 37.75], [-1.02, 2.46, 35.51], [-0.01, 1.06, 34.34], [2.67, 10.44, 33.19], [-1.01, 2.44, 30.94], [2.68, 10.43, 28.69], [-0.0, 1.06, 27.52], [-1.0, 2.49, 26.41], [0.43, 5.66, 37.75], [1.19, 7.25, 35.51], [2.21, 5.85, 34.34], [0.46, 5.65, 33.19], [1.2, 7.24, 30.94], [0.46, 5.64, 28.7], [2.19, 5.84, 27.52], [1.15, 7.22, 26.4], [-2.06, 3.87, 37.75], [-1.3, 5.45, 35.51], [-0.28, 4.05, 34.34], [-2.04, 3.85, 33.19], [-1.29, 5.44, 30.94], [-2.04, 3.86, 28.7], [-0.27, 4.05, 27.58], [-1.28, 5.44, 26.43], [-0.12, 11.65, 37.75], [0.64, 13.24, 35.51], [1.65, 11.84, 34.34], [-0.1, 11.64, 33.19], [0.65, 13.23, 30.94], [-0.1, 11.65, 28.68], [1.68, 11.84, 27.56], [0.68, 13.23, 26.4], [0.15, 8.66, 37.75], [0.91, 10.25, 35.51], [1.93, 8.85, 34.34], [0.18, 8.64, 33.19], [0.92, 10.23, 30.94], [0.18, 8.64, 28.69], [1.92, 8.83, 27.52], [0.92, 10.27, 26.41], [-2.34, 6.86, 37.75], [-1.58, 8.45, 35.51], [-0.56, 7.05, 34.34], [-2.31, 6.85, 33.19], [-1.57, 8.44, 30.94], [-2.33, 6.84, 28.69], [-0.58, 7.05, 27.55], [-1.6, 8.46, 26.41], [-0.4, 14.65, 37.75], [-4.07, 6.65, 35.51], [-3.05, 5.25, 34.34], [-0.38, 14.63, 33.19], [-4.06, 6.64, 30.94], [-0.39, 14.63, 28.65], [-3.06, 5.25, 27.51], [-4.08, 6.63, 26.31], [-2.61, 9.86, 37.75], [-1.86, 11.44, 35.51], [-0.84, 10.04, 34.34], [-2.59, 9.84, 33.19], [-1.84, 11.43, 30.94], [-2.59, 9.84, 28.68], [-0.82, 10.04, 27.54], [-1.83, 11.4, 26.37], [-5.1, 8.06, 37.75], [-4.35, 9.65, 35.51], [-3.33, 8.25, 34.34], [-5.08, 8.04, 33.19], [-4.33, 9.63, 30.94], [-5.08, 8.02, 28.68], [-3.34, 8.23, 27.53], [-4.36, 9.65, 26.47], [-2.89, 12.85, 37.75], [-2.13, 14.44, 35.51], [-1.12, 13.04, 34.34], [-2.87, 12.84, 33.19], [-2.12, 14.43, 30.94], [-2.85, 12.85, 28.64], [-1.11, 13.04, 27.46], [-2.13, 14.45, 26.26]], "relaxed_positions_A": [[-4.43, 11.54, 7.05], [-6.64, 8.83, 7.19], [-2.22, 13.52, 7.57], [-4.43, 6.11, 7.44], [-2.22, 13.6, 10.54], [0.0, 10.93, 10.53], [-4.43, 6.19, 10.55], [-6.64, 8.3, 10.72], [-4.43, 15.7, 13.67], [-2.21, 13.03, 13.84], [-6.64, 8.24, 13.84], [0.0, 10.36, 14.02], [-6.64, 8.17, 16.91], [-4.43, 5.49, 17.09], [0.0, 10.29, 17.09], [-2.21, 12.4, 17.26], [-4.45, 10.24, 20.15], [-6.59, 7.51, 20.31], [-2.2, 12.35, 20.38], [-4.41, 4.83, 20.47], [-2.3, 12.31, 23.62], [-4.35, 9.6, 23.32], [-4.29, 14.54, 23.42], [-6.27, 6.77, 23.93], [0.0, 1.96, 7.05], [2.22, 8.83, 7.19], [-6.64, 13.52, 7.57], [-4.43, 15.69, 7.44], [-6.65, 13.6, 10.54], [-4.43, 10.93, 10.53], [-4.43, 15.78, 10.55], [2.21, 8.3, 10.72], [0.0, 6.12, 13.67], [-6.64, 13.03, 13.84], [2.21, 8.24, 13.84], [-4.43, 10.36, 14.02], [2.21, 8.17, 16.91], [-4.43, 15.08, 17.09], [-4.43, 10.29, 17.09], [-6.64, 12.4, 17.26], [0.03, 0.64, 20.11], [2.22, 7.56, 20.41], [-6.64, 12.38, 20.32], [-4.43, 14.47, 20.43], [-6.45, 12.48, 23.85], [-8.32, 9.7, 23.23], [-0.27, 4.41, 23.64], [2.76, 7.34, 24.08], [0.0, 11.54, 7.05], [-2.21, 8.83, 7.19], [-2.22, 3.94, 7.57], [-0.0, 6.11, 7.44], [-2.22, 4.01, 10.54], [0.0, 1.35, 10.53], [-0.0, 6.19, 10.55], [-2.22, 8.3, 10.72], [-4.43, 6.12, 13.67], [-2.21, 3.45, 13.84], [-2.21, 8.24, 13.84], [0.0, 0.77, 14.02], [-2.21, 8.17, 16.91], [0.0, 5.49, 17.09], [0.0, 0.7, 17.09], [-2.21, 2.82, 17.26], [-0.03, 10.21, 20.11], [-2.24, 7.49, 20.34], [-2.22, 2.7, 20.38], [-0.01, 4.83, 20.61], [2.08, 11.76, 23.8], [-0.18, 9.37, 23.22], [0.13, 14.15, 23.47], [-2.22, 6.79, 24.04], [-3.16, 15.84, 37.72], [-6.83, 7.84, 35.48], [-5.81, 6.44, 34.31], [-3.14, 15.82, 33.16], [-6.82, 7.83, 30.9], [-3.14, 15.83, 28.61], [-5.84, 6.45, 27.43], [-6.83, 7.93, 26.36], [-5.37, 11.05, 37.72], [-4.62, 12.63, 35.48], [-3.6, 11.23, 34.31], [-5.35, 11.03, 33.16], [-4.61, 12.62, 30.9], [-5.34, 11.06, 28.64], [-3.6, 11.25, 27.43], [-4.63, 12.69, 26.29], [-7.87, 9.25, 37.72], [-7.11, 10.84, 35.48], [-6.09, 9.44, 34.31], [-7.84, 9.23, 33.16], [-7.1, 10.82, 30.9], [-7.85, 9.25, 28.65], [-6.09, 9.46, 27.52], [-7.09, 10.85, 26.35], [2.93, 7.45, 37.72], [3.69, 9.04, 35.48], [-4.15, 17.22, 34.31], [2.95, 7.44, 33.16], [3.7, 9.03, 30.9], [2.94, 7.45, 28.63], [-4.16, 17.24, 27.46], [3.69, 9.05, 26.35], [-5.65, 14.04, 37.72], [-4.89, 15.63, 35.48], [-3.88, 14.23, 34.31], [-5.63, 14.03, 33.16], [-4.88, 15.62, 30.9], [-5.63, 14.04, 28.62], [-3.87, 14.23, 27.46], [-4.91, 15.63, 26.37], [0.71, 2.66, 37.72], [1.47, 4.25, 35.48], [-6.37, 12.43, 34.31], [0.74, 2.64, 33.16], [1.48, 4.23, 30.9], [0.75, 2.65, 28.64], [-6.36, 12.45, 27.46], [1.44, 4.26, 26.34], [2.65, 10.45, 37.72], [-1.02, 2.45, 35.48], [-0.0, 1.05, 34.31], [2.68, 10.43, 33.16], [-1.01, 2.44, 30.9], [2.68, 10.43, 28.63], [0.0, 1.06, 27.46], [-1.01, 2.5, 26.36], [0.44, 5.66, 37.72], [1.2, 7.24, 35.48], [2.21, 5.84, 34.31], [0.46, 5.64, 33.16], [1.21, 7.23, 30.9], [0.46, 5.65, 28.66], [2.2, 5.86, 27.46], [1.14, 7.23, 26.34], [-2.05, 3.86, 37.72], [-1.3, 5.44, 35.48], [-0.28, 4.04, 34.31], [-2.03, 3.84, 33.16], [-1.28, 5.43, 30.9], [-2.04, 3.85, 28.66], [-0.27, 4.05, 27.54], [-1.28, 5.44, 26.39], [-0.12, 11.65, 37.72], [0.64, 13.23, 35.48], [1.66, 11.83, 34.31], [-0.09, 11.63, 33.16], [0.65, 13.22, 30.9], [-0.11, 11.65, 28.64], [1.67, 11.83, 27.49], [0.67, 13.23, 26.38], [0.16, 8.65, 37.72], [0.92, 10.24, 35.48], [1.94, 8.84, 34.31], [0.19, 8.63, 33.16], [0.93, 10.22, 30.9], [0.17, 8.64, 28.64], [1.92, 8.84, 27.44], [0.9, 10.26, 26.37], [-2.33, 6.85, 37.72], [-1.57, 8.44, 35.48], [-0.56, 7.04, 34.31], [-2.31, 6.84, 33.16], [-1.56, 8.43, 30.9], [-2.33, 6.84, 28.64], [-0.58, 7.05, 27.48], [-1.61, 8.47, 26.36], [-0.39, 14.64, 37.72], [-4.06, 6.64, 35.48], [-3.05, 5.24, 34.31], [-0.37, 14.62, 33.16], [-4.05, 6.63, 30.9], [-0.39, 14.63, 28.61], [-3.06, 5.25, 27.48], [-4.09, 6.61, 26.29], [-2.61, 9.85, 37.72], [-1.85, 11.44, 35.48], [-0.83, 10.04, 34.31], [-2.58, 9.83, 33.16], [-1.84, 11.42, 30.9], [-2.59, 9.85, 28.64], [-0.83, 10.04, 27.49], [-1.84, 11.39, 26.3], [-5.1, 8.05, 37.72], [-4.34, 9.64, 35.48], [-3.32, 8.24, 34.31], [-5.07, 8.04, 33.16], [-4.33, 9.63, 30.9], [-5.08, 8.03, 28.64], [-3.34, 8.23, 27.47], [-4.35, 9.65, 26.42], [-2.88, 12.84, 37.72], [-2.13, 14.43, 35.48], [-1.11, 13.03, 34.31], [-2.86, 12.83, 33.16], [-2.11, 14.42, 30.9], [-2.86, 12.84, 28.59], [-1.11, 13.03, 27.42], [-2.12, 14.43, 26.25]], "largest_force_eV_per_A": 0.06}, "notes_on_the_results": {"warnings": ["The Fermi level has reached r²SCAN's own conduction band, whose carriers hold it back, so the barriers are less sure. The edges are read just behind the relaxed atoms."]}, "run_times": ["structure search with the learned potential PET-MAD and D3 (200 atoms): 250 s on 16 vCPUs (AMD EPYC).", "r²SCAN+rVV10 potentials and edges of a bulk crystal in our DFT code (4 atoms): 7 s on 16 vCPUs (AMD EPYC).", "HSE06 band edges of a bulk crystal in our DFT code (4 atoms): 27 s on 16 vCPUs (AMD EPYC).", "r²SCAN+rVV10 relaxation of a slab in our DFT code, 5 runs (72 to 200 atoms): 100 to 1,371 s each on 16 vCPUs (Intel Xeon).", "r²SCAN+rVV10 single point of a slab in our DFT code, 2 runs (200 atoms): 388 to 566 s each on 60 vCPUs (AMD EPYC, Intel Xeon).", "r²SCAN+rVV10 single point of a slab in our DFT code, 3 runs (72 to 128 atoms): 65 to 247 s each on 16 vCPUs (Intel Xeon)."]}